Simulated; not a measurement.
{"property": "local vibrational modes of a defect", "host": "hafnon, HfSiO₄", "formula": "HfSiO4", "defect": "Al on a site of Si paired with Ti on a site of Hf", "symbol": "Al_Si–Ti_Hf", "charge": "-1", "space_group_of_the_host": "I4_1/amd", "series": ["Local modes of Al on a site of Si paired with another defect, in hafnon, HfSiO₄", "Local modes of Al_Si–Ti_Hf in hafnon, HfSiO₄, by charge", "Local modes of Al_Si–Ti_Hf(-1) across hosts"], "method": "Every value is calculated by DFT, and not measured, in the plane-wave PAW program VASP 6.6.1, and is in the meta-GGA r²SCAN unless it's under another method's name. The cell has 96 sites, on the lattice of r²SCAN in our DFT code, with one mean-value k-point, a cutoff of 500 eV and the PAW files Al, Hf_sv_GW, O_GW_new, Si and Ti_sv_GW. Its charge has a uniform background, and its forces no correction for that. Each run began with a rough one in PBEsol, from neutral atoms, whose mismatch in charge can set off a BRMIX warning there. The form and spin that it starts from were the lowest at this charge in HSE06, in a search of many sites, shapes and spins in our DFT code, on an earlier build, in which this charge is stable for some Fermi levels. That leaves out states whose carrier spreads into the host's bands. Such a search misses a lower form in about 4% of cases. r²SCAN relaxed that start, and moved the light atom (Al#1) by ±0.02 Å along three axes. The other force constants began as the perfect supercell's in r²SCAN, with guessed springs for new bonds. Those that a local mode needs were then calculated, by further moves along it, until at least 95% of it lay along calculated moves. That analysis is by our own code. To compare methods, the screened hybrid HSE06 and the GGAs PBEsol and RPBE were each set to relax the defect in that cell, and to move it there along the highest of those modes, up to three (only the highest of a degenerate set), allowing for a small change in their shape. All keep that one lattice. Each method's own would change its values. There is no dispersion term, spin–orbit coupling, temperature or zero-point expansion of the lattice.", "lab_check": "For modes of heavier atoms, r²SCAN passed a check against 45 measured lines in semiconductors, with none in an oxide. It found no mode for one. Its harmonic values of the rest were 2.0% off on average and 9% at worst, and its changes between defects in one host were 8% off, with the right sign in 269 of the 270 that were over 3%. HSE06 was about 2% off, and PBEsol and RPBE 3 to 4% too low. Over both H and heavier atoms, 45 isotope shifts were 4.6% off. Most of the measured lines were read in abstracts, reviews and tables, and no mode in a gap of the host's bands was among them.", "known_error": "In 95 defects in oxides, nitrides and other crystals with wide gaps, a cell of about twice this size changed local modes by 0.5% on average and 2.6% at most, but for one that relaxed otherwise. A 2×2×2 k-mesh changed those of about 120 defects by 0.2% on average and 3% at most. Harder PAW files at 950 eV changed 115 defects' modes by 0.5% on average and 7% at most. Moving every atom changed three defects' by at most 0.2%. A mode near a band's edge can count as local in one cell and not in another, and one can be missed if it's weakly localised, above all in a gap, or if it lies mostly on a displaced neighbour. Under 1,000 cm⁻¹ HSE06's values, which come from its forces, are now and then rough. ", "definitions": "A local mode here lies outside the perfect crystal's phonon bands (over 1% above their top, or in a gap and 2.5% clear of them), and has at least 30% of its kinetic energy on the light atoms and their neighbours. The defect's other atoms may have modes of their own, which are given apart, and only where they were calculated and lie over 2% above the bands. The point group is that of the atoms within about 3 Å of the defect, to 0.05 Å. Modes that it makes degenerate are given as one, at their mean, since the cell's shape and its k-points can split them, and can lower the point group too. Wavenumbers are harmonic unless they're called anharmonic, and are for each element's commonest isotope. Whether a mode shows in infrared absorption or Raman scattering isn't calculated. A light atom's force constants and own wavenumbers are with every other atom held, along its three principal axes, and aren't lines of a spectrum. Its quartiles are those of the wavenumbers among which its kinetic energy along that axis is shared once all atoms move. Inside the host's bands these are rough, since they rest mostly on the perfect crystal's force constants, and are no sharp lines. A small v is a vacancy.", "structure_in_r²SCAN": {"shape": "One Al lies on a 4-fold site of Si, with 4 O at 1.73 to 1.75 Å. One Ti lies on an 8-fold site of Hf, with 8 O at 1.89 to 2.29 Å. Those two atoms are 3.51 Å apart.", "point_group": "Cs", "atoms_Å": {"Al#1": "0.000 0.000 0.000", "O#2": "0.043 1.258 1.180", "O#3": "0.043 -1.258 1.180", "O#4": "1.264 -0.001 -1.184", "O#5": "-1.317 0.000 -1.154", "Ti#6": "-3.166 0.000 -1.526"}, "largest_force_left_eV/Å": 0.01}, "electrons_in_r²SCAN": {"net_spin_μB": 0, "least_gap_within_one_spin_at_the_k_point_eV": 3.44, "energies_of_other_net_spins_above_it_unrelaxed_eV": {"2 μB": 3.74}}, "top_of_the_host's_phonon_bands_in_r²SCAN": "1117 cm⁻¹, from the force constants of a perfect cell of 180 sites. Those lack the long-range field of the longest longitudinal optical waves, which may lie higher, or in a gap. Without that field a gap among the optical bands can also close, and a mode in it then isn't listed.", "local_modes": [{"r²SCAN_wavenumber_cm⁻¹": 830, "degeneracy": 1, "lies": "in the gap between the host's phonon bands, from 681 to 877 cm⁻¹", "shares_of_its_kinetic_energy": {"O#2": 0.32, "O#3": 0.31, "Al#1": 0.2}, "moves_for_a_longest_of_1": {"Al#1": "0.00 -0.61 0.00", "O#2": "0.01 0.80 0.60", "O#3": "-0.02 0.79 -0.60"}, "changes_of_bonds_with_those_moves": {"Al#1–O#3": -1.44, "Al#1–O#2": 1.44}, "by_method_cm⁻¹": {"r²SCAN": 830, "HSE06": 820, "PBEsol": 815, "RPBE": 831}, "methods'_range_as_%_of_their_mean": 2.0}, {"r²SCAN_wavenumber_cm⁻¹": 782, "degeneracy": 1, "lies": "in the gap between the host's phonon bands, from 681 to 877 cm⁻¹", "shares_of_its_kinetic_energy": {"O#5": 0.46, "O#4": 0.2, "Al#1": 0.19}, "moves_for_a_longest_of_1": {"Al#1": "0.50 0.00 0.05", "O#4": "-0.48 0.00 0.45", "O#5": "-0.79 0.00 -0.62"}, "changes_of_bonds_with_those_moves": {"Al#1–O#4": -0.99, "Al#1–O#5": 1.4}, "isotopes_in_r²SCAN": [{"change": "¹⁸O in place of ¹⁶O at O#5", "wavenumber_cm⁻¹": 758, "shift_cm⁻¹": -23.3}], "by_method_cm⁻¹": {"r²SCAN": 782, "HSE06": 770, "PBEsol": 768, "RPBE": 782}, "methods'_range_as_%_of_their_mean": 1.8}], "light_atoms_in_r²SCAN": [{"atom": "Al#1", "neighbours_Å": {"O#3": 1.725, "O#2": 1.726, "O#4": 1.732, "O#5": 1.751}, "principal_axes": [{"axis": "-0.05 0.00 1.00", "force_constant_eV/Å²": 43.0, "own_wavenumber_cm⁻¹": 659, "quartiles_cm⁻¹": [410, 590, 860]}, {"axis": "0.00 1.00 0.00", "force_constant_eV/Å²": 26.2, "own_wavenumber_cm⁻¹": 514, "quartiles_cm⁻¹": [340, 390, 510]}, {"axis": "1.00 0.00 0.05", "force_constant_eV/Å²": 24.1, "own_wavenumber_cm⁻¹": 493, "quartiles_cm⁻¹": [300, 410, 540]}]}], "bonds_by_method_Å": {"mean from Al#1 to O#3, O#2, O#4 and O#5": {"r²SCAN": 1.734, "HSE06": 1.736, "PBEsol": 1.739, "RPBE": 1.734}}, "host_crystal": {"primitive_cell_Å": ["3.2906 3.2906 2.9854", "-3.2906 -3.2906 2.9854", "3.2906 -3.2906 -2.9854"], "supercell_matrices": {"96 sites": [[-2, 0, 0], [0, 0, -2], [-2, -2, -2]]}}, "run_times": ["r²SCAN relaxation, force constants and local modes, in VASP, in the small cell (96 atoms): 8,257 s on 16 vCPUs (Intel Xeon).", "HSE06 relaxation and displacements, in VASP, in the small cell (96 atoms): 2,978 s on 32 vCPUs (AMD EPYC).", "PBEsol relaxation and displacements, in VASP, in the small cell (96 atoms): 569 s on 16 vCPUs (AMD EPYC).", "RPBE relaxation and displacements, in VASP, in the small cell (96 atoms): 483 s on 16 vCPUs (AMD EPYC).", "r²SCAN single point at another spin, in VASP, in the small cell (96 atoms): 298 s on 16 vCPUs (AMD EPYC)."]}